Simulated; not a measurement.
{"title": "In dissolved in ordered TiTaN₂", "series": ["Guests in ordered TiTaN₂, between the sites", "Guests in ordered TiTaN₂, on the N site", "Guests in ordered TiTaN₂, on the Ta site", "Guests in ordered TiTaN₂, on the Ti site", "In in conducting nitrides, between the sites", "In in conducting nitrides, on a metal's site", "In in conducting nitrides, on a non-metal's site"], "method": "Plane-wave PAW DFT in our DFT code, in a neutral periodic cell of the ideal crystal, of fixed size, at 0 K, with no zero-point energy or spin–orbit coupling. The learned potential PET-OMat-S 1.0 proposed starting structures, and gives none of the values. r²SCAN relaxed them with quicker settings: a 2×2×2 k-mesh, a smearing of 0.2 eV, coarser grids, larger cores for a host's late metals, and plane waves that fade out around 390 eV. r²SCAN's energies are single points at those structures, on a 6×6×6 mesh (interpolated from a coarser one) with that cutoff at 510 eV and a search for lower electronic and magnetic states, and are extrapolated from a smearing of 0.1 eV to none. PBEsol, RPBE and optB86b-vdW gave single points on the coarse mesh, with spin only where r²SCAN has moments and with those structures stretched to each one's own lattice, and take r²SCAN's correction for the mesh. Tantalum has 13 valence electrons.", "definitions": "A solution energy is that of putting one guest atom in the crystal, and is positive where that costs energy. The guest comes from body-centred tetragonal In. A removed host atom joins its own pure element (hexagonal close-packed Ti; body-centred cubic Ta; N₂ gas), so energies for different sites aren't for one equilibrium. A relaxation volume is by how much the defect would swell the crystal at a fixed shape (which the bulk modulus also assumes), from the cell's pressure. The strain energy is roughly what that swelling would take off the solution energy, and hasn't been taken off.", "known_errors": "These solution energies haven't been checked against measurements. In tests, a final mesh 1.6 times as dense moved 9 solution energies by 0.03 eV on average (0.9% of their size, and 0.06 eV at most). Cells of twice the size moved 15 solution energies by 0.05 eV on average (1.4% of their size, and 0.19 eV at most). VASP in our DFT code's place moved 9 solution energies by 0.01 eV on average (0.3% of their size, and 0.03 eV at most).", "host": {"name": "ordered TiTaN₂", "structure": "rock salt with its two metals in the γ-LiFeO₂ order, as a model of the random alloy", "space_group": "I4_1/amd (141)", "r²SCAN lattice constants, Å": [4.319, 4.319, 8.647], "r²SCAN bulk modulus, GPa": 322, "supercell": "128 sites, at least 12.22 Å from their images", "formation energy, eV per atom": {"r²SCAN": -1.5, "PBEsol": -1.53, "RPBE": -1.12, "optB86b-vdW": -1.53}, "r²SCAN mean Bader charges, e": {"Ti": 1.74, "Ta": 2.06, "N": -1.9}}, "sites": {"on the Ti site": {"solution energy, eV": {"against pure Ti": {"r²SCAN": 5.43, "PBEsol": 5.99, "RPBE": 5.6, "optB86b-vdW": 5.9}}, "agreement": "r²SCAN, PBEsol, RPBE and optB86b-vdW put it from 5.43 to 5.99 eV, a spread of 10% of r²SCAN's value.", "in r²SCAN": {"guest's nearest atoms' distances, Å": {"N": [2.21, 2.21, 2.21, 2.21, 2.22, 2.22]}, "guest's Bader charge, e": 1.74, "guest's Bader volume, Å³": 10.5, "guest's moment, μB": 0.0, "relaxation volume, Å³": 7.9, "those distances in the perfect crystal, Å": {"N": [2.14, 2.14, 2.16, 2.16, 2.16, 2.16]}, "guest's distance from the site, Å": 0.0, "largest move of a host atom, Å": 0.12, "strain energy of the fixed cell, eV": 0.05, "atoms around the guest (x y z from it, Å)": "N 0.00 2.21 -0.01; N 0.00 -2.21 -0.01; N 0.00 0.00 2.21; N 0.00 0.00 -2.21; N -2.22 0.00 0.00; N 2.22 0.00 0.00; Ti 2.22 0.00 -2.22; Ti -2.22 0.00 -2.22; Ti -0.01 2.23 2.22; Ti 0.00 -2.24 2.22; Ta -2.23 2.24 0.00; Ta -2.23 -2.24 0.00; Ta 2.23 2.24 0.00; Ta 2.23 -2.25 0.01; Ta 2.25 0.00 2.24; Ta -2.25 0.00 2.24; Ta 0.00 2.25 -2.25; Ta 0.00 -2.25 -2.25"}}, "on the Ta site": {"solution energy, eV": {"against pure Ta": {"r²SCAN": 3.68, "PBEsol": 4.35, "RPBE": 3.99, "optB86b-vdW": 4.23}}, "agreement": "r²SCAN, PBEsol, RPBE and optB86b-vdW put it from 3.68 to 4.35 eV, a spread of 18% of r²SCAN's value.", "in r²SCAN": {"guest's nearest atoms' distances, Å": {"N": [2.2, 2.2, 2.22, 2.22, 2.22, 2.23]}, "guest's Bader charge, e": 1.75, "guest's Bader volume, Å³": 10.5, "guest's moment, μB": 0.0, "relaxation volume, Å³": 5.3, "those distances in the perfect crystal, Å": {"N": [2.16, 2.16, 2.16, 2.16, 2.19, 2.19]}, "guest's distance from the site, Å": 0.01, "largest move of a host atom, Å": 0.12, "strain energy of the fixed cell, eV": 0.02, "atoms around the guest (x y z from it, Å)": "N 0.00 -2.20 0.03; N 0.00 2.20 0.02; N -2.22 0.00 0.00; N 2.22 0.00 0.00; N 0.00 0.00 -2.22; N 0.00 0.00 2.23; Ti 0.00 2.24 -2.19; Ti 0.00 -2.25 -2.18; Ti 2.19 0.00 2.24; Ti -2.20 0.00 2.23; Ti 2.22 2.22 0.00; Ti -2.22 2.22 0.02; Ti 2.22 -2.22 0.01; Ti -2.22 -2.23 0.00; Ta 2.21 0.00 -2.24; Ta -2.21 0.01 -2.24; Ta 0.00 2.22 2.24; Ta 0.00 -2.22 2.24"}}, "on the N site": {"solution energy, eV": {"against pure N": {"r²SCAN": 10.77, "PBEsol": 10.97, "RPBE": 9.99, "optB86b-vdW": 10.8}}, "agreement": "r²SCAN, PBEsol, RPBE and optB86b-vdW put it from 9.99 to 10.97 eV, a spread of 9% of r²SCAN's value.", "in r²SCAN": {"guest's nearest atoms' distances, Å": {"Ti": [2.37, 2.42, 2.51], "Ta": [2.5, 2.51, 2.59], "N": [2.74, 2.9, 2.93, 2.95, 2.98, 3.03]}, "guest's Bader charge, e": -0.65, "guest's Bader volume, Å³": 17.3, "guest's moment, μB": 0.0, "relaxation volume, Å³": 21.4, "those distances in the perfect crystal, Å": {"Ti": [2.14, 2.16, 2.16], "Ta": [2.16, 2.16, 2.19]}, "guest's distance from the site, Å": 0.27, "largest move of a host atom, Å": 0.49, "strain energy of the fixed cell, eV": 0.36, "atoms around the guest (x y z from it, Å)": "Ti -0.05 -0.40 2.34; Ti -0.03 2.38 -0.47; Ta 2.45 -0.22 -0.44; Ta -2.46 -0.24 -0.40; Ti -0.02 -2.48 -0.34; Ta -0.04 -0.17 -2.58; N 0.00 1.98 1.90; N 2.15 -0.17 1.94; N -2.20 -0.13 1.94; N 2.15 2.00 -0.26; N -2.19 2.00 -0.26; N -0.04 -2.38 1.88; N -0.02 2.02 -2.46; N 2.18 -2.32 -0.24; N -2.20 -2.35 -0.24; N 2.13 -0.12 -2.51; N -2.19 -0.14 -2.50; N -0.01 -2.36 -2.39"}}, "added, as an interstitial": {"solution energy, eV": {"r²SCAN": 12.15, "PBEsol": 13.01, "RPBE": 12.2, "optB86b-vdW": 12.63}, "agreement": "r²SCAN, PBEsol, RPBE and optB86b-vdW put it from 12.15 to 13.01 eV, a spread of 7% of r²SCAN's value.", "in r²SCAN": {"form": "The guest is on a site of Ti, 0.12 Å from its centre. Empty or shared site: Ti (2.9 Å from the guest). An atom of Ti (3.1 Å from the guest) lies off the sites, 1.94 Å from an atom of N. An atom of Ti (3.2 Å from the guest) lies off the sites, 1.94 Å from an atom of N.", "guest's nearest atoms' distances, Å": {"N": [2.2, 2.22, 2.24, 2.24, 2.26, 2.27]}, "guest's Bader charge, e": 1.66, "guest's Bader volume, Å³": 10.8, "guest's moment, μB": 0.0, "relaxation volume, Å³": 29.0, "atoms around the guest (x y z from it, Å)": "N 2.20 0.09 0.09; N -2.21 0.08 0.09; N 0.06 -2.21 0.38; N -0.07 0.36 -2.21; N -0.02 2.26 0.09; N 0.00 0.11 2.26; Ta -2.10 -2.18 -0.09; Ta 2.16 -0.04 -2.18; Ti 0.56 -2.72 -1.43; Ti 0.11 2.34 -2.07; Ti -0.64 -1.47 -2.72; Ti -2.21 0.08 2.28; Ta 2.40 -2.08 0.30; Ta -0.13 -2.07 2.42; Ta -2.40 0.30 -2.07; Ta 2.21 2.31 0.04; Ta -2.24 2.29 0.09; Ti 2.25 0.02 2.30; Ta 0.01 2.32 2.28", "strain energy of the fixed cell, eV": 0.65}}}, "run_times": ["r²SCAN relaxation of the perfect supercell, in our DFT code (128 atoms): 82 s on 16 vCPUs (AMD EPYC).", "r²SCAN single points at the full cutoff, on the fine mesh with a search for lower electronic states, and on the coarse mesh, in our DFT code (128 atoms): 733 s on 32 vCPUs (AMD EPYC).", "single points in PBEsol, RPBE, optB86b-vdW, in our DFT code (128 atoms): 118 s on 8 vCPUs (AMD EPYC).", "relaxations of a reference crystal or molecule in each functional, in our DFT code, 10 runs (1 to 8 atoms): 5 to 110 s each on 8 vCPUs (AMD EPYC).", "a search for single sites' forms with the learned potential PET-OMat-S 1.0, which only proposes structures, 3 runs (128 atoms): 70 to 101 s each on 4 vCPUs (AMD EPYC).", "r²SCAN relaxations of one site, in our DFT code, 3 runs (128 atoms): 144 to 235 s each on 8 vCPUs (AMD EPYC 9755).", "r²SCAN single points at the full cutoff, on the fine mesh with a search for lower electronic states, and on the coarse mesh, in our DFT code, 9 runs (128 to 129 atoms): 44 to 61 s each on one H100.", "single points in PBEsol, RPBE, optB86b-vdW, in our DFT code, 4 runs (128 to 129 atoms): 13 to 45 s each on one H100.", "a search for forms and paths with the learned potential PET-OMat-S 1.0, which only proposes structures, 2 runs (129 atoms): 1,891 to 1,897 s each on 8 vCPUs (AMD EPYC, Intel Xeon).", "a stretch of the search for the lowest path, which is many r²SCAN relaxations and elastic bands, in our DFT code (129 atoms): 1,127 s on one H100."]}